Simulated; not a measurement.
{"material": "I4/mmm Pt₂Si(100) on I-42m Cu₂ZnGeS₄(110)", "family": "metals on semiconductors and insulators", "design": {"substrate": "Cu2ZnGeS4", "film": "Pt2Si", "fit": 1}, "method": "One abrupt interface between two stoichiometric slabs in vacuum, at 0 K, with the film strained to the substrate. Indices are on the axes of each space group's standard setting. Each crystal was relaxed beforehand in r²SCAN+rVV10 in VASP. The learned potential PET-MAD ranked its faces and endings, and with D3 chose the arrangement, and but for magnetic metals and some other magnets set the film's thinning and inner displacements and each slab's far face, which DFT holds as they are. r²SCAN+rVV10 in our DFT code (PAW, 480 eV, dipole correction) relaxed up to 6 Å on each side of the interface, and the same atoms of each slab alone, for up to three pairs of endings. The values are those of the pair with the highest work of separation less the cost of its two cuts, which is the potential's less what the bare slabs gain in DFT. Band edges are those of the unstrained bulk crystals in HSE06, plus any spin–orbit shift from r²SCAN in VASP, lined up by the atoms' potentials in each slab's middle, and followed to the interface along any field there.", "check_against_measurements": {"summary": "The barriers were compared with published measurements on 249 pairs, whatever face was measured and with a pair's two barriers related by its measured gap, and were 0.45 eV off for electrons and 0.53 for holes (root mean square), with the largest misses on wide gaps. Their differences between two substrates under one metal beat predicting none, though for electrons only narrowly without the gaps of over 5 eV, but those between two metals on one substrate didn't: they were 0.44 eV off against 0.38, though 70% of those measured at 0.2 eV or more had the right sign. The works were compared with those of 62 pairs, mostly from liquid drops on ceramics or glass and then raised by 28% (the median by which the solid metals' calculated surface energies exceed their liquids' measured surface tensions), and were 0.76 J/m² too high on average, most of all on nitrides, SiC and diamond, and their differences were worse than predicting none (1.04 against 0.54 J/m²). The dipole is unchecked. Where two metals' barriers were calculated to differ by 0.65 eV or more, the measured difference was typically a third of that, so a ranking of metals is the calculation's, and may not hold in real contacts. The 25 electron barriers that were calculated at 0.6 eV or less, with 1.5 eV or more for holes, were 0.5 eV too low on average. About a fifth of the library was added after this comparison: most of its magnets, ordered alloys and semimetals, every crystal of over 24 atoms, and those with Pr, Nd or a noble gas. Eleven electron barriers with those metals, seven of them Cr's, were then 0.77 eV off, or 0.43 without Cr on BN, which was 2.2 eV too low. Three more were stopped unfinished.", "properties": {"electron barrier": {"bar": "missed, with an error in a change of substrate of 0.63 eV, against a bar of 0.40 and 1.31 for predicting no change", "least_change_taken_as_resolved": "0.65 eV"}, "hole barrier": {"bar": "missed, with an error in a change of substrate of 0.80 eV, against a bar of 0.40 and 1.71 for predicting no change", "least_change_taken_as_resolved": "0.8 eV"}}, "failed": {"a barrier's change between two metals on one substrate": "an error of 0.44 eV, against a bar of 0.40 and 0.38 for predicting no change", "work of separation": "an error in a change of 1.04 J/m², against a bar of 0.45 and 0.54 for predicting no change"}}, "known_limit": "Against measurements of liquid metals on crystals with a gap, this method's works of separation did worse than predicting no change. They are those of ideal, clean faces, and can be many times the measured ones, above all on diamond, SiC and nitrides. Our DFT code often warns that a k-mesh, which is shifted off Γ, lacks the crystal's symmetry. For 107 bulk crystals with that warning, the HSE06 gaps were within 0.1 eV of VASP's. Its effect on the slabs is untested.", "warnings": ["Nothing tests how far the two crystals would react in time, or whether this interface could be grown. Other faces, endings or oxygen contents can give very different values."], "caution": "Some of these results are doubtful; see the notes after them.", "substrate": {"formula": "Cu2ZnGeS4", "space_group": "I-42m", "lattice_lengths_A": [5.262, 5.262, 10.58], "face": "(110)", "cells_in_the_ending": 1, "outer_planes_before_relaxing": "CuS, ZnGeS₂ at 1.9 Å (the cut goes through a plane of Cu₂S₂, and leaves it partly filled, with CuS)", "on_the_relaxed_bare_face": "each element's outermost atom lies at a depth of 0.0 Å for S, 0.7 Å for Cu, 1.9 Å for Ge and 2.5 Å for Zn", "hse06_gap_eV": 1.66, "r2scan_rvv10_gap_without_spin_orbit_coupling_eV": 0.8, "spin_orbit_coupling_included": true, "bare_ionisation_energy_eV": 6.16, "bare_electron_affinity_eV": 4.49}, "film": {"formula": "Pt2Si", "space_group": "I4/mmm", "lattice_lengths_A": [3.938, 3.938, 5.954], "face": "(100)", "cells_in_the_ending": 1, "outer_planes_before_relaxing": "Pt₂Si, Pt₂Si at 2.0 Å", "on_the_relaxed_bare_face": "each element's outermost atom lies at a depth of 0.0 Å for Si and 0.1 Å for Pt", "note": "The lattice lengths are the unstrained crystal's, and the bare levels the strained film's.", "bare_work_function_eV": 5.29}, "fit": "5 cells of Pt₂Si(100) on 3 of Cu₂ZnGeS₄(110), with [01-1] along [1-10], in 118.1 Å² and 234 atoms; the film is strained by +4.3% and −3.4% in the plane and −0.1% along its normal", "values": {"electron_barrier_eV": 1.03, "hole_barrier_eV": 0.64, "work_of_separation_J_per_m2": 1.25, "shortest_distance_across_A": 2.33, "interface_dipole_eV": -0.23}, "standard_errors": {"electron_barrier_eV": 0.2, "hole_barrier_eV": 0.2, "interface_dipole_eV": 0.2}, "definitions": {"electron_barrier_eV": "The substrate's conduction edge less the Fermi level.", "hole_barrier_eV": "The Fermi level less the substrate's valence edge.", "work_of_separation_J_per_m2": "The energy to part the interface into two relaxed slabs, with the film still strained.", "shortest_distance_across_A": "The shortest distance between an atom of the substrate and one of the film.", "interface_dipole_eV": "How far joining raises the film's levels against the substrate's, from where a common vacuum level puts them.", "standard_errors": "Rough allowances for tied endings, a field in a slab, charge in r²SCAN's bands or a semimetal's gap on the k-mesh. They aren't statistical, and leave out the method's own error."}, "search": ["the learned potential PET-MAD, with D3's dispersion, relaxed 32 placings, and has a work of separation of 1.29 J/m² for this one", "Cu₂ZnGeS₄ ends, before relaxing and in one cell of its face, in CuS, ZnGeS₂ at 1.9 Å (the cut goes through a plane of Cu₂S₂, and leaves it partly filled, with CuS)", "Pt₂Si ends, before relaxing and in one cell of its face, in Pt₂Si, Pt₂Si at 2.0 Å"], "other_endings": [], "bonding": "shortest distance across 2.33 Å (Pt–S, the film's atom first); contacts within 1.17 times their covalent radii and 0.7 Å of both atoms' shortest: Pt–S 3.4 per nm² at 2.33–2.52 Å, Si–Cu 1.7 per nm² at 2.37–2.40 Å, Pt–Cu 7.6 per nm² at 2.51–3.13 Å, Pt–Zn 1.7 per nm² at 2.65–2.66 Å", "structure": {"cell_A": [[4.282, 6.087, 0.0], [-15.122, 6.087, 0.0], [0.0, 0.0, 48.0]], "symbols": "Cu S Zn Ge S S S Cu Cu S Zn Ge S S S Cu Cu S Zn Ge S S S Cu Cu S Zn Ge S S S Cu Cu S Zn Ge S S S Cu Cu S Zn Ge S S S Cu Cu S Zn Ge S S S Cu Cu S Zn Ge S S S Cu Cu S Zn Ge S S S Cu Cu S Zn Ge S S S Cu Cu S Zn Ge S S S Cu Cu S Zn Ge S S S Cu Cu S Zn Ge S S S Cu Cu S Zn Ge S S S Cu Cu S Zn Ge S S S Cu Cu S Zn Ge S S S Cu Cu S Zn Ge S S S Cu Cu S Zn Ge S S S Cu Pt Pt Si Pt Pt Si Pt Pt Si Pt Pt Si Pt Pt Si Pt Pt Si Pt Pt Si Pt Pt Si Pt Pt Si Pt Pt Si Pt Pt Si Pt Pt Si Pt Pt Si Pt Pt Si Pt Pt Si Pt Pt Si Pt Pt Si Pt Pt Si Pt Pt Si Pt Pt Si Pt Pt Si Pt Pt Si Pt Pt Si Pt Pt Si Pt Pt Si Pt Pt Si Pt Pt Si Pt Pt Si Pt Pt Si Pt Pt Si", "substrate_atoms": 144, "positions_from_the_learned_potential_A": [[-9.43, 9.74, 7.83], [-9.89, 11.65, 7.1], [-6.72, 9.44, 9.59], [-10.83, 12.09, 8.99], [-10.83, 5.49, 8.93], [-8.67, 8.31, 9.19], [-9.76, 11.45, 10.91], [-11.84, 5.99, 10.9], [-9.76, 9.19, 11.01], [-5.4, 8.33, 11.08], [-10.84, 12.17, 12.85], [-6.51, 9.13, 12.85], [-8.65, 8.43, 12.85], [-10.86, 5.29, 12.85], [-5.41, 8.36, 14.66], [-9.75, 9.13, 14.71], [-11.89, 6.09, 14.71], [-9.74, 11.4, 14.77], [-6.51, 9.13, 16.57], [-10.84, 12.17, 16.57], [-10.79, 5.39, 16.57], [-8.72, 8.34, 16.57], [-9.74, 11.4, 18.38], [-11.89, 6.09, 18.43], [-9.75, 9.13, 18.43], [-5.41, 8.36, 18.49], [-10.84, 12.17, 20.3], [-6.51, 9.13, 20.3], [-8.65, 8.43, 20.3], [-10.86, 5.29, 20.3], [-5.41, 8.36, 22.1], [-9.75, 9.13, 22.16], [-11.89, 6.09, 22.16], [-9.74, 11.4, 22.21], [-6.56, 9.15, 23.94], [4.27, 6.09, 24.0], [-10.81, 5.4, 24.02], [-8.75, 8.34, 24.05], [-9.77, 11.37, 25.82], [-11.92, 6.08, 25.89], [-9.7, 9.04, 26.02], [-5.42, 8.37, 25.79], [-8.94, 6.29, 27.34], [-6.53, 9.02, 27.62], [-8.69, 8.44, 27.97], [-10.93, 5.23, 27.76], [-5.1, 8.39, 29.17], [-4.64, 6.2, 29.45], [-0.78, 3.65, 7.83], [-1.23, 5.56, 7.1], [1.93, 3.35, 9.59], [-2.18, 6.0, 8.99], [2.1, 5.49, 8.93], [-0.02, 2.22, 9.19], [-1.11, 5.36, 10.91], [1.1, 5.99, 10.9], [-1.1, 3.1, 11.01], [-11.87, 8.33, 11.08], [-2.19, 6.09, 12.85], [-12.98, 9.13, 12.85], [0.0, 2.34, 12.85], [2.08, 5.29, 12.85], [-11.88, 8.36, 14.66], [-1.09, 3.04, 14.71], [1.05, 6.09, 14.71], [-1.09, 5.31, 14.77], [-12.98, 9.13, 16.57], [-2.19, 6.09, 16.57], [2.14, 5.39, 16.57], [-0.06, 2.25, 16.57], [-1.09, 5.31, 18.38], [1.05, 6.09, 18.43], [-1.09, 3.04, 18.43], [-11.88, 8.36, 18.49], [-2.19, 6.09, 20.3], [-12.98, 9.13, 20.3], [0.0, 2.34, 20.3], [2.08, 5.29, 20.3], [-11.88, 8.36, 22.1], [-1.09, 3.04, 22.16], [1.05, 6.09, 22.16], [-1.09, 5.31, 22.21], [2.12, 3.05, 24.0], [-2.13, 6.06, 24.11], [2.13, 5.39, 24.05], [-0.07, 2.25, 24.05], [-1.1, 5.38, 26.0], [1.08, 6.04, 25.99], [-1.08, 3.1, 25.95], [-11.87, 8.35, 25.89], [-0.27, 0.19, 27.41], [2.11, 3.03, 27.66], [-0.03, 2.4, 27.86], [2.05, 5.25, 27.92], [-12.09, 8.25, 29.56], [-12.16, 6.0, 29.46], [-7.24, 3.65, 7.83], [-7.7, 5.56, 7.1], [-4.54, 3.35, 9.59], [-8.64, 6.0, 8.99], [-4.36, 5.49, 8.93], [-2.21, 8.31, 9.19], [-7.57, 5.36, 10.91], [-5.37, 5.99, 10.9], [-7.57, 3.1, 11.01], [-3.21, 2.24, 11.08], [-8.65, 6.09, 12.85], [-4.33, 3.04, 12.85], [-2.18, 8.43, 12.85], [-4.39, 5.29, 12.85], [-3.23, 2.27, 14.66], [-3.28, 9.13, 14.71], [-5.42, 6.09, 14.71], [-7.55, 5.31, 14.77], [-4.33, 3.04, 16.57], [-8.65, 6.09, 16.57], [-4.32, 5.39, 16.57], [-2.25, 8.34, 16.57], [-7.55, 5.31, 18.38], [-5.42, 6.09, 18.43], [-3.28, 9.13, 18.43], [-3.23, 2.27, 18.49], [-8.65, 6.09, 20.3], [-4.33, 3.04, 20.3], [-2.18, 8.43, 20.3], [-4.39, 5.29, 20.3], [-3.23, 2.27, 22.1], [-3.28, 9.13, 22.16], [-5.42, 6.09, 22.16], [-7.55, 5.31, 22.21], [-4.37, 3.05, 23.95], [-8.67, 6.09, 23.98], [-4.29, 5.38, 23.97], [-2.27, 8.32, 24.04], [-7.58, 5.31, 25.8], [-5.45, 6.11, 25.77], [-3.25, 9.08, 25.95], [-3.21, 2.24, 25.76], [-2.18, 6.3, 28.33], [-4.28, 3.06, 27.54], [-2.13, 8.64, 27.86], [-4.23, 5.3, 27.48], [-3.02, 2.0, 29.03], [-0.43, 7.16, 30.11], [3.37, 6.03, 40.87], [-0.79, 2.79, 40.87], [-2.79, 1.37, 40.9], [-2.68, 2.9, 38.92], [1.38, 5.92, 38.92], [-11.89, 10.5, 39.06], [3.35, 5.91, 36.99], [-0.76, 2.92, 36.99], [-2.79, 1.37, 37.0], [-2.65, 2.86, 35.02], [1.38, 5.97, 35.04], [-11.89, 10.5, 35.03], [3.36, 6.04, 33.15], [-0.73, 2.96, 33.06], [-2.78, 1.42, 32.92], [-2.6, 3.07, 31.07], [1.42, 5.69, 31.18], [-11.78, 10.52, 31.39], [-0.51, 6.03, 40.87], [-4.67, 2.79, 40.87], [-2.39, 7.45, 40.9], [-6.56, 2.9, 38.92], [-2.5, 5.92, 38.92], [-0.65, 4.41, 39.06], [-0.53, 5.91, 36.99], [-4.64, 2.92, 36.99], [-2.39, 7.46, 37.0], [-6.54, 2.88, 35.02], [-2.48, 6.0, 35.02], [-0.65, 4.44, 35.03], [-0.53, 6.0, 33.08], [-4.6, 2.98, 33.08], [-2.35, 7.53, 32.94], [-6.44, 2.96, 31.02], [-2.45, 6.0, 30.97], [-0.62, 4.44, 31.12], [-4.4, 6.03, 40.87], [-4.27, 8.88, 40.87], [-6.27, 7.45, 40.9], [-6.16, 8.99, 38.92], [-6.38, 5.92, 38.92], [-4.53, 4.41, 39.06], [-4.41, 5.91, 36.99], [-4.24, 9.0, 36.99], [-6.27, 7.46, 37.0], [-6.18, 8.94, 35.02], [-6.36, 5.92, 35.04], [-4.47, 4.44, 35.04], [-4.36, 6.0, 33.06], [-4.27, 8.93, 33.07], [-6.34, 7.4, 33.06], [-6.33, 8.79, 31.11], [-6.47, 5.83, 31.17], [-4.48, 4.51, 31.13], [-8.28, 6.03, 40.87], [-8.15, 8.88, 40.87], [-10.15, 7.45, 40.9], [-10.04, 8.99, 38.92], [-10.26, 5.92, 38.92], [-8.41, 4.41, 39.06], [-8.29, 5.91, 36.99], [-8.12, 9.0, 36.99], [-10.15, 7.46, 37.0], [-10.04, 8.93, 35.04], [-10.28, 5.94, 35.05], [-8.43, 4.38, 35.06], [-8.31, 5.86, 33.15], [-8.18, 8.96, 33.08], [-10.15, 7.39, 32.94], [-10.05, 8.99, 31.06], [-10.27, 5.61, 31.25], [-8.34, 4.34, 31.18], [-12.16, 6.03, 40.87], [-12.03, 8.88, 40.87], [-14.03, 7.45, 40.9], [1.2, 2.9, 38.92], [-14.14, 5.92, 38.92], [-8.01, 10.5, 39.06], [-12.17, 5.91, 36.99], [-12.0, 9.0, 36.99], [-14.03, 7.46, 37.0], [1.2, 2.89, 35.04], [-14.15, 5.95, 35.06], [-8.03, 10.48, 35.04], [-12.21, 5.93, 33.11], [-12.01, 8.88, 33.13], [-14.05, 7.45, 33.03], [1.2, 2.8, 31.07], [-14.19, 5.88, 31.1], [-8.09, 10.43, 31.15]], "relaxed_positions_A": [[-9.43, 9.74, 7.83], [-9.89, 11.65, 7.1], [-6.72, 9.44, 9.59], [-10.83, 12.09, 8.99], [-10.83, 5.49, 8.93], [-8.67, 8.31, 9.19], [-9.76, 11.45, 10.91], [-11.84, 5.99, 10.9], [-9.76, 9.19, 11.01], [-5.4, 8.33, 11.08], [-10.84, 12.17, 12.85], [-6.51, 9.13, 12.85], [-8.65, 8.43, 12.85], [-10.86, 5.29, 12.85], [-5.41, 8.36, 14.66], [-9.75, 9.13, 14.71], [-11.89, 6.09, 14.71], [-9.74, 11.4, 14.77], [-6.51, 9.13, 16.57], [-10.84, 12.17, 16.57], [-10.79, 5.39, 16.57], [-8.72, 8.34, 16.57], [-9.74, 11.4, 18.38], [-11.89, 6.09, 18.43], [-9.75, 9.13, 18.43], [-5.41, 8.36, 18.49], [-10.84, 12.17, 20.3], [-6.51, 9.13, 20.3], [-8.65, 8.43, 20.3], [-10.86, 5.29, 20.3], [-5.41, 8.36, 22.1], [-9.75, 9.13, 22.16], [-11.89, 6.09, 22.16], [-9.74, 11.4, 22.21], [-6.57, 9.17, 23.93], [4.32, 6.07, 24.09], [-10.81, 5.41, 24.02], [-8.75, 8.36, 24.05], [-9.78, 11.43, 25.96], [-11.93, 6.09, 25.88], [-9.71, 9.16, 25.98], [-5.41, 8.37, 25.78], [-8.9, 6.27, 27.38], [-6.54, 9.01, 27.59], [-8.69, 8.45, 27.9], [-10.91, 5.22, 27.73], [-5.15, 8.35, 29.18], [-4.71, 6.16, 29.4], [-0.78, 3.65, 7.83], [-1.23, 5.56, 7.1], [1.93, 3.35, 9.59], [-2.18, 6.0, 8.99], [2.1, 5.49, 8.93], [-0.02, 2.22, 9.19], [-1.11, 5.36, 10.91], [1.1, 5.99, 10.9], [-1.1, 3.1, 11.01], [-11.87, 8.33, 11.08], [-2.19, 6.09, 12.85], [-12.98, 9.13, 12.85], [0.0, 2.34, 12.85], [2.08, 5.29, 12.85], [-11.88, 8.36, 14.66], [-1.09, 3.04, 14.71], [1.05, 6.09, 14.71], [-1.09, 5.31, 14.77], [-12.98, 9.13, 16.57], [-2.19, 6.09, 16.57], [2.14, 5.39, 16.57], [-0.06, 2.25, 16.57], [-1.09, 5.31, 18.38], [1.05, 6.09, 18.43], [-1.09, 3.04, 18.43], [-11.88, 8.36, 18.49], [-2.19, 6.09, 20.3], [-12.98, 9.13, 20.3], [0.0, 2.34, 20.3], [2.08, 5.29, 20.3], [-11.88, 8.36, 22.1], [-1.09, 3.04, 22.16], [1.05, 6.09, 22.16], [-1.09, 5.31, 22.21], [2.14, 3.06, 24.01], [-2.1, 6.06, 24.12], [2.16, 5.39, 24.03], [-0.05, 2.25, 24.04], [-1.04, 5.38, 26.0], [1.15, 6.03, 25.96], [-1.0, 3.08, 25.95], [-11.85, 8.36, 25.9], [0.17, 0.05, 28.33], [2.14, 3.12, 27.64], [0.05, 2.41, 27.85], [2.21, 5.31, 27.85], [-12.06, 8.23, 29.53], [-12.26, 5.96, 29.35], [-7.24, 3.65, 7.83], [-7.7, 5.56, 7.1], [-4.54, 3.35, 9.59], [-8.64, 6.0, 8.99], [-4.36, 5.49, 8.93], [-2.21, 8.31, 9.19], [-7.57, 5.36, 10.91], [-5.37, 5.99, 10.9], [-7.57, 3.1, 11.01], [-3.21, 2.24, 11.08], [-8.65, 6.09, 12.85], [-4.33, 3.04, 12.85], [-2.18, 8.43, 12.85], [-4.39, 5.29, 12.85], [-3.23, 2.27, 14.66], [-3.28, 9.13, 14.71], [-5.42, 6.09, 14.71], [-7.55, 5.31, 14.77], [-4.33, 3.04, 16.57], [-8.65, 6.09, 16.57], [-4.32, 5.39, 16.57], [-2.25, 8.34, 16.57], [-7.55, 5.31, 18.38], [-5.42, 6.09, 18.43], [-3.28, 9.13, 18.43], [-3.23, 2.27, 18.49], [-8.65, 6.09, 20.3], [-4.33, 3.04, 20.3], [-2.18, 8.43, 20.3], [-4.39, 5.29, 20.3], [-3.23, 2.27, 22.1], [-3.28, 9.13, 22.16], [-5.42, 6.09, 22.16], [-7.55, 5.31, 22.21], [-4.34, 3.05, 23.97], [-8.66, 6.11, 23.99], [-4.27, 5.38, 23.97], [-2.25, 8.33, 24.04], [-7.56, 5.31, 25.81], [-5.44, 6.11, 25.76], [-3.24, 9.08, 25.94], [-3.15, 2.24, 25.76], [-2.15, 6.32, 28.34], [-4.24, 3.05, 27.52], [-2.12, 8.65, 27.85], [-4.18, 5.29, 27.46], [-3.01, 1.98, 29.03], [-0.43, 7.21, 30.18], [3.3, 6.03, 40.85], [-0.85, 2.8, 40.85], [-2.85, 1.38, 40.89], [-2.74, 2.91, 38.9], [1.32, 5.93, 38.9], [-11.95, 10.51, 39.05], [3.29, 5.92, 36.97], [-0.83, 2.93, 36.98], [-2.85, 1.38, 36.98], [-2.7, 2.88, 34.98], [1.33, 5.99, 34.99], [-11.95, 10.51, 35.03], [3.34, 5.99, 33.08], [-0.79, 2.95, 33.02], [-2.82, 1.4, 32.88], [-2.66, 3.08, 31.05], [1.36, 5.64, 31.19], [-11.8, 10.52, 31.26], [-0.58, 6.03, 40.85], [-4.73, 2.8, 40.85], [-2.45, 7.46, 40.89], [-6.62, 2.91, 38.9], [-2.56, 5.93, 38.9], [-0.71, 4.42, 39.05], [-0.6, 5.92, 36.97], [-4.71, 2.93, 36.98], [-2.45, 7.47, 36.98], [-6.6, 2.9, 34.99], [-2.55, 6.0, 34.99], [-0.7, 4.45, 35.01], [-0.59, 6.02, 33.06], [-4.65, 2.97, 33.05], [-2.42, 7.55, 32.91], [-6.47, 3.01, 30.99], [-2.51, 6.04, 30.95], [-0.67, 4.44, 31.09], [-4.46, 6.03, 40.85], [-4.33, 8.89, 40.85], [-6.33, 7.46, 40.89], [-6.22, 9.0, 38.9], [-6.44, 5.93, 38.9], [-4.59, 4.42, 39.05], [-4.48, 5.92, 36.97], [-4.31, 9.01, 36.98], [-6.33, 7.47, 36.98], [-6.24, 8.96, 34.98], [-6.43, 5.93, 35.01], [-4.53, 4.44, 35.01], [-4.42, 6.01, 33.04], [-4.33, 8.97, 33.01], [-6.39, 7.43, 33.06], [-6.43, 8.78, 31.07], [-6.5, 5.88, 31.16], [-4.54, 4.51, 31.1], [-8.34, 6.03, 40.85], [-8.21, 8.89, 40.85], [-10.21, 7.46, 40.89], [-10.1, 9.0, 38.9], [-10.32, 5.93, 38.9], [-8.47, 4.42, 39.05], [-8.36, 5.92, 36.97], [-8.19, 9.01, 36.98], [-10.21, 7.47, 36.98], [-10.12, 8.94, 35.02], [-10.36, 5.94, 35.01], [-8.49, 4.39, 35.02], [-8.38, 5.9, 33.11], [-8.28, 8.94, 33.05], [-10.27, 7.37, 32.93], [-10.12, 8.89, 30.99], [-10.35, 5.57, 31.21], [-8.37, 4.4, 31.14], [-12.22, 6.03, 40.85], [-12.09, 8.89, 40.85], [-14.09, 7.46, 40.89], [1.14, 2.91, 38.9], [-14.21, 5.93, 38.9], [-8.07, 10.51, 39.05], [-12.24, 5.92, 36.97], [-12.07, 9.01, 36.98], [-14.09, 7.47, 36.98], [1.14, 2.89, 35.01], [-14.21, 5.96, 35.03], [-8.11, 10.48, 35.02], [-12.31, 5.91, 33.05], [-12.07, 8.94, 33.09], [-14.11, 7.45, 32.97], [1.18, 2.75, 31.02], [-14.27, 5.91, 30.89], [-8.18, 10.42, 31.12]], "largest_force_eV_per_A": 0.044}, "notes_on_the_results": {"warnings": ["Cu₂ZnGeS₄'s bare levels, and so the dipole, are those of its partly filled plane, and may be far from a real surface's. So may the line-up, where the crystals hardly bond.", "The Fermi level has reached r²SCAN's own valence band, whose carriers hold it back, so the barriers are less sure. The edges are read just behind the relaxed atoms.", "The joined cell has rearranged, moving an atom of Cu in Cu₂ZnGeS₄ by 1.9 Å, and another search could end elsewhere.", "The crystals have begun to react or mix, and the values include that. These atoms have lost at least half of their shortest bonds to their own crystal, and are bonded to the other: 1 Cu of Cu₂ZnGeS₄ (from S to Pt)."]}, "run_times": ["structure search with the learned potential PET-MAD and D3 (234 atoms): 738 s on 16 vCPUs (AMD EPYC).", "r²SCAN+rVV10 potentials and edges of a bulk crystal in our DFT code (8 atoms): 7 s on 16 vCPUs (AMD EPYC).", "HSE06 band edges of a bulk crystal in our DFT code (8 atoms): 18 s on 16 vCPUs (AMD EPYC).", "r²SCAN+rVV10 relaxation of a slab in our DFT code, 3 runs (90 to 234 atoms): 97 to 928 s each on 16 vCPUs (Intel Xeon).", "r²SCAN+rVV10 single point of a slab in our DFT code (234 atoms): 531 s on 60 vCPUs (Intel Xeon).", "r²SCAN+rVV10 single point of a slab in our DFT code, 2 runs (90 to 144 atoms): 80 to 334 s each on 16 vCPUs (Intel Xeon)."]}